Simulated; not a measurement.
{"formula": "ZrMnC", "space_group": "P-62m", "property": "plasma frequency and Fermi velocity", "method": {"name": "r²SCAN", "program": "The DFT code and BoltzTraP2 26.3.1", "known_error": "In our tests on 28 metals, its plasma frequencies missed the measured ones by 13% in the median and were mostly too high, most of all in the magnets Fe and FeSn, at 1.7 and 2.6 times the measured."}, "notes": ["BoltzTraP2 interpolated the bands from 176 irreducible k-points. The sums over the Fermi surface are at 300 K, without spin–orbit coupling. The plasma frequency is Drude's, unscreened. All electrons are taken to have one mean free path λ, which isn't calculated. Correlations that make electrons heavier are left out.", "These are the figures of the magnetic order that is given, and can change much with that order.", "The remaining notes are on the crystal's structure and ground state.", "r²SCAN can give a metal moments that are too large, or that the real one lacks, and can choose the wrong order."], "structure": {"cell": {"a": 6.2, "c": 3.317}, "sites": [["Zr", "3f", 0.4095, 0, 0], ["Mn", "3g", 0.7597, 0, 0.5], ["C", "1a", 0, 0, 0], ["C", "2d", "1/3", "2/3", 0.5]], "relaxed_in": "r²SCAN", "starting_structure": "a guess, made by putting other elements into a known structure and scaling its cell"}, "values": {"plasma_frequency_eV": 2.56, "rms_fermi_velocity_1e5_m_per_s": 2.49, "resistivity_times_mean_free_path_1e-16_ohm_m2": 21.6, "lowest_plasma_frequency_eV": 1.84, "highest_plasma_frequency_eV": 3.59, "resistivity_times_mean_free_path_along_best_axis_1e-16_ohm_m2": 10.8, "resistivity_times_mean_free_path_along_worst_axis_1e-16_ohm_m2": 42.8, "spin_polarisation_of_current_percent": 4}, "ground_state": {"method": "r²SCAN", "program": "dft", "energy_above_hull_meV_per_atom": 427, "magnetic_order": "ferromagnetic"}, "notes_on_the_results": {"notes": ["The plasma frequency is 1.84 eV in the ab plane and 3.59 along c, with a root mean square of 2.56.", "The resistivity times λ is 42.8 × 10⁻¹⁶ Ω m² in the ab plane and 10.8 along c, with a harmonic mean of 21.6.", "The mean plasma frequency is 1.84 eV for the majority spin and 1.77 eV for the minority spin, which add in squares. In these sums the two spins have 0.41 and 0.09 states per eV and atom, with root-mean-square velocities of 1.98 and 4.06 × 10⁵ m/s. With one relaxation time, the current's spin polarisation is 4%, in favour of the majority spin."]}, "run_times": {"this_property": ["r²SCAN single point with band energies, 3 runs (9 atoms, 960 k-points, spin-polarised): from 14 s (bands at 80 k-points) to 27 s (bands at 320 k-points) on 16 vCPUs (AMD EPYC), summing to 57 s.", "BoltzTraP2, band interpolation and Boltzmann transport, 2 runs (9 atoms, 11 bands): 4 s (80 irreducible k-points) and 6 s (176 irreducible k-points) on 4 vCPUs (Intel Xeon).", "Together these used 16 vCPU-minutes."]}}